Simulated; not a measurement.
{"formula": "Rb2GeW3O12", "space_group": "C2", "property": "Bader charges", "method": {"name": "r²SCAN, with Bader's analysis of the density", "program": "our DFT code", "known_error": "In our tests on over 100 crystals, our DFT code's and VASP's mean charges of an element differed by 0.01 e in the median, and by about 0.3 e at most, in perchlorates, where our DFT code's match a calculation with all the electrons."}, "notes": ["Sites are numbered by element in the order of the structure's list, and are given only where an element's atoms differ by 0.05 e or more.", "A Bader charge is not an oxidation state: in a salt it's usually smaller, and in an alloy it also counts how the atoms share the space.", "Our own script averages the atoms' charges, and gives any maximum of the density on a bond between two like atoms of a non-metal or metalloid to those atoms.", "The values leave out spin–orbit coupling.", "The remaining notes are on the crystal's structure and ground state.", "In a wide-gap oxide of Ti, V, Nb, Ta, Mo or W, the gap in r²SCAN is typically 0 to 15% below the measured edge of absorption, by our tests."], "structure": {"cell": {"a": 11.992, "b": 7.367, "c": 7.048, "beta": 122.67}, "sites": [["Rb", "4c", 0.1341, 0, 0.3711], ["Ge", "2a", 0, 0.4458, 0], ["W", "2b", 0, 0.4874, 0.5], ["W", "4c", 0.2495, 0.2326, 0.9799], ["O", "4c", 0.0592, 0.4483, 0.3071], ["O", "4c", 0.1233, 0.6282, 0.0576], ["O", "4c", 0.1245, 0.2655, 0.0576], ["O", "4c", 0.1291, 0.6466, 0.6844], ["O", "4c", 0.1326, 0.2752, 0.6815], ["O", "4c", 0.1807, 0.9572, 0.9433]], "relaxed_in": "r²SCAN", "starting_structure": "a guess, made by putting other elements into another crystal's structure, and relaxing or resizing it with learned potentials"}, "values": {"mean_charges_e": {"Rb": 0.92, "Ge": 2.63, "W": 3.14, "O": -1.16}, "charges_of_unlike_sites_e": {"O1": -1.18, "O2": -1.17, "O3": -1.19, "O4": -1.14, "O5": -1.14, "O6": -1.12}, "mean_basin_volumes_Å3": {"Rb": 28.3, "Ge": 5.8, "W": 8.8, "O": 14.4}}, "ground_state": {"method": "r²SCAN", "program": "our DFT code", "energy_above_hull_meV_per_atom": 0, "magnetic_order": "none"}, "run_times": {"this_property": ["Our DFT code, r²SCAN single point with Bader charges (18 atoms, 150 k-points): 16 s on 16 vCPUs (AMD EPYC)."]}}